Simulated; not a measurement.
{"reaction": "MoH2Cp2 + Si(OH)(OSiH3)3 → MoH(OSi(OSiH3)3)Cp2 + H2", "site": "Si(OH)(OSiH3)3 stands for a lone silanol. The surface is silica.", "what": "Exchange. It breaks Mo–H and H–O, and makes Mo–O and H–H.", "abbreviations": {"Cp": "cyclopentadienyl, C5H5"}, "about": "In area-selective deposition, unwanted growth often starts at a few sites or flaws of the surface that should stay bare. This is one first reaction at such a site, of a precursor, a fragment of one, an inhibitor, a co-reactant or a by-product. The second reactant is a small molecule that stands for one site of a surface, and its other groups only cap the bonds that would go on into the solid. It's free in the gas, so it lacks the solid's stiffness, crowding and neighbouring sites, and a cap that bends round and binds can set a value or a trend. Each molecule is taken as a monomer, though some dimerise, as many of Al's do. The entropies and rates are those of two free molecules, so they don't give a chance of sticking to a surface. The reaction was listed by rule, so the same pair may react faster in another way, and its molecules may never have been made. A complex may be held by a cap, and needn't be the lowest. Formulas show which atoms were joined at the start, and no multiple bonds.", "method": {"program": "PySCF 2.15.1, in Gaussian basis sets with density fitting. Elements beyond Kr have scalar-relativistic core potentials, and lighter ones no relativity.", "search": "The learned potential OrbMol-v2 searched each molecule's shapes, conformers and spins. It sought the path from random guesses with the bonds half made, and by drawing the free molecules together, and followed each saddle down on both sides. Isomers of one complex are taken to interconvert freely.", "structures": "The lowest few forms of each molecule and the lowest path's saddles were relaxed in ωB97X-D3(BJ), in def2-TZVP with def2-SVP on C and H. So were that path's intermediates, and the reactants' complex and the deepest one where the potential binds them by over 34 kJ/mol, in one whole spin. That functional also gave the harmonic vibrations (by finite differences), the dipoles, the Mayer bond orders and the Hirshfeld charges, whose free atoms are spherical, spin-restricted Hartree–Fock ones.", "energies": "Single points on those structures in def2-TZVPD, with no counterpoise correction. ωB97M-V is the main method, and each molecule has the spin that is lowest in it. Open shells are unrestricted, and so is a singlet saddle, pair's complex or molecule with a partly filled d shell, where ωB97X-D3(BJ) finds that lower. Those states were tested for stability only in that functional, from which the others start. The d⁰ molecules of Cr, Ru and Os were tested too, unless a doubt says otherwise, but are taken as open shells only where all four functionals prefer that by 8 kJ/mol or more, since exact exchange favours it. Other singlet molecules are restricted and untested. r²SCAN has no exact exchange, and usually puts barriers too low. Spin–orbit coupling is left out, but for the levels of free O, OH and halogen atoms, which are from separate first-order PBE0 runs in our DFT code.", "thermal_terms": "Ideal gases at 1 bar, of rigid rotors with unscaled harmonic vibrations, each in one conformer. The entropy of modes under about 100 cm⁻¹ is damped by Grimme's formula. All the methods share these terms.", "rates": "Transition-state theory from the free reactants over each saddle, with Eckart's tunnelling. That is in series with their meeting, as hard spheres 5 Å across, and with the products' parting, by detailed balance with such a meeting (or for a single product, with its falling apart at kT/h). They're forward rates, in the limit of high pressure, with any complex in a steady state. An error of 10 kJ/mol changes one eightfold at 300 °C. The shared entropies' error can be tenfold too, and isn't in the spread."}, "known_errors": ["Against measurements on small molecules, ωB97M-V missed three of our five marks. Its reaction enthalpies are off by 7 kJ/mol on average (8%) in 27 cases with no transition metal, which passed, and by 20 (24%) in 14 with one, which missed. Its 16 rates of abstraction are off threefold on average, which passed. Its 12 other rates are off twentyfold, and their changes between like cases by 106%, which missed. The worst are its only two of transition metals: Ti(NMe2)4 with NH3 is ten million times too slow, for no known reason, and Fe(CO)4 with H2, which changes spin, 20,000 times too fast. Its 20 activation energies are off by 7 kJ/mol (42%), which missed. In that order CCSD(T), which lacks that Ti case, is off by 6%, 16%, elevenfold, eightfold and 21%. Four more cases have no calculated rate. Nearly all the rates are of silanes and germanes, and none is of Mo, W, Ru, Rh or Ir, nor of an exchange between centres, a silylation, an addition to an oxo or a transfer of O.", "In 47 random cases with a rate, most of them small, a separate search from other random starts gave one over ten times higher in 1 (2%), by 300,000 times, and over ten times lower in 2.", "DFT refines only the potential's lowest saddle for a stage, unless that fails. ", "No site's model was checked against a measurement on a surface. So a small difference between two sites may be chance."], "molecules": {"MoH2Cp2": {"spin": "singlet", "reacting_bonds": ["Mo–H 1.67 Å, order 0.84"], "charges_e": ["Mo +0.35"], "dipole_D": 1.38, "symmetry_number": 2}, "Si(OH)(OSiH3)3": {"spin": "singlet", "reacting_bonds": ["H–O 0.96 Å, order 0.93"], "dipole_D": 0.85, "symmetry_number": 1}, "MoH(OSi(OSiH3)3)Cp2": {"spin": "singlet", "reacting_bonds": ["Mo–O 2.07 Å, order 0.58"], "charges_e": ["Mo +0.51"], "dipole_D": 5.49, "symmetry_number": 1}, "H2": {"spin": "singlet", "reacting_bonds": ["H–H 0.76 Å, order 1.00"], "dipole_D": 0.0, "symmetry_number": 2}}, "reaction_enthalpy_at_298_K_kJ_mol": {"ωB97M-V": -17.4, "PW6B95-D3(BJ)": -25.5, "PBE0-D3(BJ)": -9.8, "r²SCAN-D4": -23.4, "range": "15.7 kJ/mol, 83% of their mean size", "signs": "agree"}, "of_which_zero_point_kJ_mol": -13.4, "reaction_entropy_at_298_K_J_mol_K": -100.0, "ωB97M-V_reaction_free_energy_at_1_bar_kJ_mol": {"100 °C": 20.0, "200 °C": 29.8, "300 °C": 39.2, "400 °C": 48.5}, "paths": [{"whole_spin": "singlet", "tries": 224, "path": "The lowest found. A lower one may exist.", "stages": [{"imaginary_mode_cm-1": "593i", "enthalpy_over_the_free_reactants_at_298_K_kJ_mol": {"ωB97M-V": 145.5, "PW6B95-D3(BJ)": 136.6, "PBE0-D3(BJ)": 149.4, "r²SCAN-D4": 138.6, "range": "12.8 kJ/mol, 9% of their mean size", "signs": "agree"}, "of_which_zero_point_kJ_mol": -6.6, "entropy_at_298_K_J_mol_K": -198.6, "parting": ["Mo–H 2.34 Å, order 0.23", "H–O 1.78 Å, order 0.02"], "forming": ["Mo–O 2.76 Å, order 0.17", "H–H 0.79 Å, order 0.77"], "other_bonds_between_the_two": ["Mo–H 2.38 Å, order 0.19"], "charge_on_the_first_reactants_atoms_e": 0.62, "structure_Å": "Mo 0.00 0.00 0.00; C -0.88 -1.97 0.71; H -1.89 -2.07 1.09; C 0.28 -1.62 1.48; H 0.32 -1.46 2.56; C 1.40 -1.64 0.58; H 2.44 -1.48 0.85; C 0.93 -2.00 -0.73; H 1.52 -2.08 -1.64; C -0.46 -2.22 -0.63; H -1.11 -2.41 -1.48; C 1.88 1.14 0.36; H 2.83 0.68 0.63; C 0.87 1.58 1.28; H 0.91 1.53 2.37; C -0.15 2.22 0.50; H -1.05 2.69 0.89; C 0.24 2.16 -0.87; H -0.38 2.44 -1.72; C 1.47 1.49 -0.97; H 1.98 1.23 -1.90; H -2.22 0.20 -0.71; H -1.27 0.28 1.01; O -0.63 0.13 -2.68; H -1.89 0.16 -1.43; Si 0.17 -0.61 -3.80; O -0.06 -2.25 -3.84; Si -0.52 -3.22 -5.08; H 0.47 -3.20 -6.19; H -0.61 -4.60 -4.54; H -1.85 -2.82 -5.61; O -0.20 -0.10 -5.34; Si -1.19 1.15 -5.72; H -1.14 1.32 -7.20; H -0.72 2.42 -5.09; H -2.59 0.89 -5.31; O 1.81 -0.42 -3.68; Si 2.91 -0.27 -4.89; H 4.27 -0.33 -4.27; H 2.78 1.04 -5.58; H 2.79 -1.37 -5.88"}], "lowest_complexes_found": [{"what": "the reactants' complex", "enthalpy_over_the_free_reactants_at_298_K_kJ_mol": {"ωB97M-V": -49.5, "PW6B95-D3(BJ)": -51.1, "PBE0-D3(BJ)": -51.2, "r²SCAN-D4": -47.5, "range": "3.7 kJ/mol, 7% of their mean size", "signs": "agree"}, "entropy_at_298_K_J_mol_K": -193.0, "parting": ["Mo–H 1.67 Å, order 0.81", "H–O 0.98 Å, order 0.86"], "forming": ["Mo–O 3.61 Å, order 0.00", "H–H 1.85 Å, order 0.03"], "charge_on_the_first_reactants_atoms_e": 0.14}]}], "rates": {"°C": [100, 200, 300, 400], "log10_rate_constant_cm3_per_molecule_and_s": {"ωB97M-V": [-37.1, -32.7, -29.8, -27.8], "PW6B95-D3(BJ)": [-35.9, -31.8, -29.0, -27.1], "PBE0-D3(BJ)": [-37.7, -33.2, -30.2, -28.1], "r²SCAN-D4": [-36.2, -32.0, -29.2, -27.2], "range": [1.8, 1.4, 1.2, 1.0]}, "ωB97M-V_log10_chance_per_collision": [-27.5, -23.1, -20.3, -18.2], "ωB97M-V_limited_at_300_°C_by": "a saddle", "ωB97M-V_tunnelling_factor_at_the_highest_saddle": [1.3, 1.2, 1.1, 1.1]}, "run_times": ["search over shapes, conformers and spins, with the learned potential OrbMol-v2, 3 runs (2 to 23 atoms): 12 to 127 s each on 4 vCPUs (AMD EPYC, Intel Xeon).", "ωB97X-D3(BJ) relaxations and vibrations, and single points in four functionals, in PySCF (23 atoms): 2,501 s on 8 vCPUs (AMD EPYC).", "ωB97X-D3(BJ) relaxations and vibrations, and single points in four functionals, in PySCF (18 atoms): 841 s on 16 vCPUs (AMD EPYC).", "search over shapes, conformers and spins, with the learned potential OrbMol-v2 (39 atoms): 328 s on 16 vCPUs (Intel Xeon).", "ωB97X-D3(BJ) relaxations and vibrations, and single points in four functionals, in PySCF (39 atoms): 16,849 s on 32 vCPUs (AMD EPYC).", "ωB97X-D3(BJ) relaxations and vibrations, and single points in four functionals, in PySCF (2 atoms): 8 s on 4 vCPUs (AMD EPYC).", "search for a reaction's path, with the learned potential OrbMol-v2, 2 runs (41 atoms): 5,071 to 5,570 s each on 16 vCPUs (AMD EPYC).", "ωB97X-D3(BJ) saddle search and vibrations, and single points in four functionals, in PySCF (41 atoms): 13,629 s on 32 vCPUs (Intel Xeon).", "ωB97X-D3(BJ) relaxation of a complex, its vibrations, and single points in four functionals, in PySCF (41 atoms): 14,588 s on 32 vCPUs (AMD EPYC)."]}